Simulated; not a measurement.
{"series": "Core-level shifts of the host's atoms around a guest on a site of Si next to C on a site of N in β-Si₃N₄", "what_changes": "the guest and the charge, and with them at times the shape or the kind of site", "about": "These values are gathered from the members' own records, and the series may have further members that aren't given here. A pair of members is compared in the methods that have both. The methods disagree on it if two put it in opposite orders, each by more than any stated margin, and it's otherwise too close to tell if one is within that margin. Signs are counted likewise. A percentage is null where the mean size is within the margin. Agreement between methods doesn't show that they're right.", "quantities": [{"quantity": "the N 1s shift of any N that is bonded to H, or else of the defect's own N, or else of the one whose bonds it changes most, or if our count of bonds finds none, of the one within 5.5 Å that has the largest initial-state shift, against its own site in the perfect crystal (or, if it's on none, the mean of the sites), in eV", "methods_and_checks": ["Each is a ΔSCF shift in VASP, with a whole core hole, on r²SCAN's structure in a cell of 168 sites, and is positive for a higher binding energy. A small v is a vacancy. This method missed its lab check: r²SCAN's shifts of hosts' atoms were a mean 56% off those measured for the same bonds at surfaces, at interfaces and in films, mostly too large at charged defects and too small at neutral ones, and its shifts of guests were 89% off. That of Si–H in silicon had the wrong sign, and no metal's line was checked."], "members": [{"member": "Al_Si–C_N(0)", "note": "The N is on or near a site of its own, 1.8 Å from the nearest part of the defect, and has 2 Si at 1.66 to 1.68 Å and 1 Al at 1.82 Å. The site of N that holds C is of kind 2 of 2, which has 3 Si at 1.73 Å in the perfect crystal. Another N's initial-state shift in r²SCAN is the other way, +2.65 eV against this one's -1.05.", "r²SCAN": -0.99, "HSE06": -1.0, "PBEsol": -0.94}, {"member": "B_Si–C_N(+2)", "note": "The N is on or near a site of its own, 1.3 Å from the nearest part of the defect, and has 1 C at 1.35 Å and 2 Si at 1.87 to 1.89 Å. The site of N that holds C is of kind 2 of 2, which has 3 Si at 1.73 Å in the perfect crystal. With the hole the lowest empty level lies only 0.07 eV in r²SCAN and 0.03 eV in PBEsol above the highest filled one, at this k-point, and the far atoms feel only part of the charge that they do of a hole in the perfect crystal (74% in PBEsol). So some charge may have fallen towards that hole, or another final state may lie close by, and this shift is less sure.", "r²SCAN": 2.98, "HSE06": 3.14, "PBEsol": 2.83}], "agreement": {"margin": 0.1, "all methods": {"on_each_member's_sign": {"agree": 2, "disagree": 0}, "on_each_pair's_order": {"agree": 1, "disagree": 0}}, "HSE06 against r²SCAN": {"on_each_member's_sign": {"agree": 2, "disagree": 0}, "on_each_pair's_order": {"agree": 1, "disagree": 0}, "mean_difference": 0.075, "mean_absolute_difference_as_percent_of_the_mean_size": 4.3, "mean_absolute_difference_in_changes_between_members_as_percent_of_their_mean_size": 4.3}, "PBEsol against r²SCAN": {"on_each_member's_sign": {"agree": 2, "disagree": 0}, "on_each_pair's_order": {"agree": 1, "disagree": 0}, "mean_difference": -0.05, "mean_absolute_difference_as_percent_of_the_mean_size": 5.0, "mean_absolute_difference_in_changes_between_members_as_percent_of_their_mean_size": 5.0}}}]}